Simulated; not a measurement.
{"formula": "Sc4Ni2Zn5", "space_group": "P2/m", "property": "plasma frequency and Fermi velocity", "method": {"name": "r²SCAN", "program": "The DFT code and BoltzTraP2 26.3.1", "known_error": "In our tests on 28 metals, its plasma frequencies missed the measured ones by 13% in the median and were mostly too high, most of all in the magnets Fe and FeSn, at 1.7 and 2.6 times the measured."}, "notes": ["BoltzTraP2 interpolated the bands from 6309 irreducible k-points. The sums over the Fermi surface are at 300 K, without spin–orbit coupling. The plasma frequency is Drude's, unscreened. All electrons are taken to have one mean free path λ, which isn't calculated. Correlations that make electrons heavier are left out."], "values": {"plasma_frequency_eV": 3.64, "rms_fermi_velocity_1e5_m_per_s": 3.88, "resistivity_times_mean_free_path_1e-16_ohm_m2": 16.0, "lowest_plasma_frequency_eV": 2.98, "highest_plasma_frequency_eV": 4.33, "resistivity_times_mean_free_path_along_best_axis_1e-16_ohm_m2": 12.7, "resistivity_times_mean_free_path_along_worst_axis_1e-16_ohm_m2": 19.8}, "structure": {"cell": {"a": 6.708, "b": 3.167, "c": 8.785, "beta": 93.28}, "sites": [["Sc", "2m", 0.2573, 0, 0.5477], ["Sc", "2m", 0.3391, 0, 0.1376], ["Ni", "2n", 0.4391, 0.5, 0.3601], ["Zn", "1b", 0, 0.5, 0], ["Zn", "2n", 0.0601, 0.5, 0.3006], ["Zn", "2n", 0.296, 0.5, 0.8374]], "relaxed_in": "r²SCAN", "starting_structure": "a guess, made by putting other elements into a known structure and scaling its cell"}, "ground_state": {"method": "r²SCAN", "program": "dft", "energy_above_hull_meV_per_atom": 77, "magnetic_order": "none"}, "notes_on_the_results": {"notes": ["The plasma frequency is 4.33 eV along b, 3.47 at 15° from [10−1] and 2.98 at 21° from the normal to the bc plane, with a root mean square of 3.64. On their own k-mesh, these sums have 0.57 states per eV and atom at the Fermi level.", "The resistivity times λ is 12.7 × 10⁻¹⁶ Ω m² along b, 16.9 at 12° from c and 19.8 at 12° from the normal to the bc plane, with a harmonic mean of 16.0."]}, "run_times": {"this_property": ["r²SCAN single point with band energies, 14 runs (11 atoms, 240 k-points): from 12 s (bands at 116 k-points) to 43 s (bands at 800 k-points) on 16 vCPUs, summing to 6.6 min.", "BoltzTraP2, band interpolation and Boltzmann transport, 4 runs (11 atoms, 10 bands): from 6 s (116 irreducible k-points) to 32 s (2,248 irreducible k-points) on 4 vCPUs (AMD EPYC), summing to 54 s.", "BoltzTraP2, band interpolation and Boltzmann transport (11 atoms, 10 bands, 6,309 irreducible k-points): 1.9 min on 32 vCPUs (AMD EPYC).", "Together these used 2.8 vCPU-hours."]}}